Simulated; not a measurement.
{"subject": "Segregation of In to the Σ7 (0001) twist boundary of Ru (hcp)", "series": ["Guests at the Σ7 (0001) twist boundary of Ru (hcp), in which the guest changes", "In at the grain boundaries of Ru (hcp), in which the boundary changes", "In at the Σ7 (0001) twist boundary of hcp metals, in which the host changes"], "method": "Plane-wave PAW r²SCAN, at a cutoff of 450 eV, with no spin–orbit coupling, zero-point energy or entropy. The periodic cell has 252 sites and one guest for every 1.33 nm² of the boundary, 12.4 Å from its images. Its size is fixed, and its second boundary, whose atoms are held, is 12.9 Å away. The learned potential PET-MAD proposed forms at the boundary from 21 starts. r²SCAN relaxed 6 of those forms, mostly the likeliest to be lowest. The perfect crystal, in a cell of 96 sites, was searched likewise. The starts had the guest both on sites and in holes, and an atom that it replaces goes to the perfect crystal. A guest beside a vacancy wasn't tried, and a large one may lie lower there. Relaxations ran to 0.015 eV/Å, looser than the program's default, on 4 k-points with a Gaussian smearing of 0.25 eV. Each energy is a single point on 20 k-points, at a smearing of 0.15 eV, with a search for lower electronic states, extrapolated to no smearing. In those the program solves a few k-points and interpolates to the rest, which isn't its default, and the search's trials take a coarser mesh. The other cells' meshes are about as dense. The other methods are such single points on r²SCAN's lowest structures, scaled to their own volume of Ru: PBEsol (360 eV, lengths × 0.9954) and RPBE (360 eV, lengths × 1.0116). Neighbours are an element's atoms up to 1.25 times as far as its nearest. A segregation energy is a form's energy less that of the guest's lowest form in the perfect crystal, so a negative one means that the boundary binds it. Whether the guest would dissolve or precipitate isn't tested.", "known_errors": "In our tests on 14 cases in metals, twice the area moved the lowest segregation energy by 0.04 eV on average (6% of the mean size, and at most 0.20 eV), and the change in the work of separation by 0.05 eV on average (5% of the mean size, and at most 0.39 eV). Harder searches on other potentials found a form over 0.05 eV lower, in the bulk or at the boundary, in none of 40 random cases, and on the faces in 1 of 40.", "lab_check": "This sort missed its lab check, of segregation energies in metals. Differences between guests' enthalpies in one metal were off by 0.43 eV, or 139% of their measured size. The median of three of our higher-energy boundaries stood for a polycrystal. Ours is the lowest site's energy at 0 K, while a measurement is made hot, and averages over many sites.", "clean_boundary": {"method": "r²SCAN", "crystal": "hcp", "sigma": 7, "disorientation_deg": 21.79, "energy_J_m2": 1.159, "excess_volume_A": 0.14, "work_of_separation_J_m2": 4.52, "roomiest_hole_radius_A": 1.98, "roomiest_hole_radius_in_the_bulk_A": 1.89, "repeat_in_coincidence_cells": 1, "found_by": "A search of 5,149 trials on interatomic potentials, ranked by the learned PET-MAD, varied the grains' slide, the boundary's number of atoms and its repeat, at the crystal's composition. r²SCAN relaxed the lowest candidates, and this is the lowest of those that ended soundly, or the simplest that ties with it. Another form lies within 3% of its energy."}, "in_the_perfect_crystal": [{"form": "in place of Ru", "r²SCAN": {"site_without_the_guest": {"neighbours": "12 Ru at a mean 2.67 Å", "Voronoi_volume_A3": 13.5}, "guest_to_neighbours_A": {"Ru": [2.72, 2.72, 2.72, 2.72, 2.72, 2.72, 2.76, 2.76, 2.76, 2.76, 2.76, 2.77]}, "guest_Voronoi_volume_A3": 14.6, "largest_move_of_the_host_A": 0.08, "guest_Bader_charge_e": 0.59}}], "at_the_boundary": [{"form": "in place of Ru, 1.2 Å from the plane", "such_places_per_nm2": 13.54, "r²SCAN": {"site_without_the_guest": {"neighbours": "12 Ru at a mean 2.71 Å", "Voronoi_volume_A3": 14.0}, "guest_to_neighbours_A": {"Ru": [2.65, 2.75, 2.75, 2.75, 2.75, 2.75, 2.76, 2.77, 2.82, 2.83, 2.83, 3.06]}, "guest_Voronoi_volume_A3": 15.2, "largest_move_of_the_host_A": 0.11, "guest_Bader_charge_e": 0.55}}, {"form": "in place of Ru, 1.2 Å from the plane (the roomiest site)", "such_places_per_nm2": 13.54, "r²SCAN": {"site_without_the_guest": {"neighbours": "10 Ru at a mean 2.65 Å", "Voronoi_volume_A3": 14.1}, "guest_to_neighbours_A": {"Ru": [2.55, 2.68, 2.72, 2.72, 2.76, 2.76, 2.82, 2.82, 2.83, 2.83, 3.07]}, "guest_Voronoi_volume_A3": 15.4, "largest_move_of_the_host_A": 0.13, "guest_Bader_charge_e": 0.54}}, {"form": "in place of Ru, 1.1 Å from the plane", "such_places_per_nm2": 4.51, "r²SCAN": {"site_without_the_guest": {"neighbours": "12 Ru at a mean 2.69 Å", "Voronoi_volume_A3": 13.8}, "guest_to_neighbours_A": {"Ru": [2.76, 2.76, 2.76, 2.76, 2.76, 2.77, 2.77, 2.77, 2.77, 2.8, 2.8, 2.8]}, "guest_Voronoi_volume_A3": 15.1, "largest_move_of_the_host_A": 0.12, "guest_Bader_charge_e": 0.54}}, {"form": "in place of Ru, 3.3 Å from the plane (the tightest site)", "such_places_per_nm2": 4.51, "r²SCAN": {"site_without_the_guest": {"neighbours": "12 Ru at a mean 2.66 Å", "Voronoi_volume_A3": 13.3}, "guest_to_neighbours_A": {"Ru": [2.71, 2.71, 2.71, 2.72, 2.72, 2.72, 2.74, 2.74, 2.74, 2.75, 2.75, 2.75]}, "guest_Voronoi_volume_A3": 14.4, "largest_move_of_the_host_A": 0.1, "guest_Bader_charge_e": 0.59}}, {"form": "in place of Ru, 3.3 Å from the plane", "such_places_per_nm2": 13.54, "r²SCAN": {"site_without_the_guest": {"neighbours": "12 Ru at a mean 2.66 Å", "Voronoi_volume_A3": 13.4}, "guest_to_neighbours_A": {"Ru": [2.71, 2.73, 2.75, 2.75, 2.75, 2.75, 2.75, 2.75, 2.75, 2.76, 2.78, 2.79]}, "guest_Voronoi_volume_A3": 14.7, "largest_move_of_the_host_A": 0.19, "guest_Bader_charge_e": 0.59}}, {"form": "in place of Ru, 3.2 Å from the plane", "such_places_per_nm2": 13.54, "r²SCAN": {"site_without_the_guest": {"neighbours": "12 Ru at a mean 2.67 Å", "Voronoi_volume_A3": 13.4}, "guest_to_neighbours_A": {"Ru": [2.67, 2.72, 2.72, 2.72, 2.74, 2.74, 2.75, 2.75, 2.75, 2.77, 2.79, 2.8]}, "guest_Voronoi_volume_A3": 14.6, "largest_move_of_the_host_A": 0.23, "guest_Bader_charge_e": 0.59}}], "cohesion": {"method": "The cell is parted at the weakest cut that was found for the clean boundary (others may be as weak) by 13 Å of vacuum, with a dipole correction, and relaxed. The change in the work of separation is the guest's energy on the faces less that in its lowest form at the boundary (Rice and Wang's measure), so a positive one strengthens it and a negative one embrittles it. This is ideal brittle parting, with no plasticity, and it matters only as far as the guest gathers there. r²SCAN relaxed 1 of the potential's forms on the faces.", "lab_check": "This sort passed its lab check, of the sign of a guest's effect on cohesion in metals. Most of those measurements are loose, and the size of the change is unchecked.", "with_the_guest_in_its_lowest_form_on_or_just_under_either_face": {"form": "in place of Ru, 0.6 Å beyond the outermost plane of a face", "r²SCAN": {"site_without_the_guest": {"neighbours": "9 Ru at a mean 2.66 Å"}, "guest_off_that_site_A": 0.55, "guest_to_neighbours_A": {"Ru": [2.84, 2.84, 2.84, 2.84, 2.84, 2.84, 3.04, 3.04, 3.04]}, "largest_move_of_the_host_A": 0.1, "guest_Bader_charge_e": 0.39, "change_in_work_function_eV": -0.05, "segregation_energy_eV": -2.57}, "change_in_work_of_separation_eV_per_guest": {"r²SCAN": -1.72, "PBEsol": -1.76, "RPBE": -1.64}, "at_this_coverage": {"r²SCAN": {"J_m2": -0.21, "percent_of_the_clean_work": -4.6}}, "agreement": "The methods agree on the sign. In r²SCAN, PBEsol and RPBE it lowers the work of separation of the boundary. They span 0.12 eV, or 7% of the largest."}, "with_the_guest_left_where_that_cut_finds_it": "the same form"}, "structure": {"about": "The lowest form at the boundary, relaxed in r²SCAN, in Å, from the guest outwards. The boundary is normal to z.", "cell": [[12.392, 0.0, 0.0], [-6.196, 10.732, 0.0], [0.0, 0.0, 25.844]], "atoms": "In 0.00 0.00 0.00; Ru -1.29 0.01 2.31; Ru 1.45 0.52 -2.27; Ru 2.70 -0.50 -0.07; Ru -1.83 -2.05 -0.12; Ru -0.33 -1.55 -2.25; Ru 1.78 2.10 -0.08; Ru 1.49 0.56 2.26; Ru -1.24 1.04 -2.25; Ru -1.02 2.62 -0.10; Ru -2.78 0.54 -0.02; Ru 0.92 -2.68 -0.08; Ru 0.52 -1.97 2.28; Ru -0.25 2.56 2.25; Ru 2.32 -2.02 -2.17; Ru 0.54 3.05 -2.18; Ru -2.99 -1.01 -2.19; Ru -2.15 -2.57 2.28; Ru 3.23 -1.52 2.24; Ru -2.97 2.06 2.23; Ru -0.04 0.01 -4.31; Ru -0.03 1.04 4.34; Ru 2.32 3.10 2.24; Ru -3.88 -0.47 2.22; Ru 0.88 4.55 -0.12; Ru 4.08 0.02 -2.20; Ru 3.50 -3.05 -0.02; Ru 3.20 2.57 -2.20; Ru 0.54 -4.10 -2.20; Ru 4.40 1.60 -0.13; Ru -2.12 -3.56 -2.20; Ru -0.94 -1.52 4.35; Ru -0.99 -4.60 -0.13; Ru -3.87 1.54 -2.20; Ru -3.58 3.08 -0.10; Ru -4.47 -1.53 -0.08; Ru -2.12 3.61 -2.20; Ru 4.05 1.00 2.26; Ru 1.74 -1.00 4.34; Ru 2.62 -0.51 -4.33; Ru 1.73 2.06 -4.33; Ru 0.85 -2.56 -4.34; Ru -0.27 -4.58 2.26; Ru -2.71 0.52 -4.32; Ru -0.94 2.57 -4.33; Ru -1.82 -2.03 -4.35; Ru 2.32 -4.05 2.22; Ru -2.70 0.53 4.39; Ru 2.62 1.56 4.34; Ru 5.21 -1.04 -0.13; Ru 3.49 4.08 -0.03; Ru 1.70 -5.11 -0.10; Ru -5.30 0.98 -0.13; Ru -3.56 -4.05 -0.10; Ru -1.78 5.17 -0.13; Ru -2.15 4.57 2.26; Ru -1.80 3.07 4.33; Ru 0.86 -3.54 4.33; Ru 0.53 5.20 2.26; Ru 0.86 3.61 4.33; Ru -3.59 -2.02 4.34; Ru 3.20 -4.58 -2.19; Ru 4.97 -2.56 -2.19; Ru 2.33 5.12 -2.19; Ru -5.65 -0.52 -2.19; Ru 4.40 -0.51 4.33; Ru -1.80 -4.09 4.33; Ru -2.97 -5.08 2.22; Ru -5.66 1.63 2.25; Ru 3.49 -3.05 -4.29; Ru 4.39 1.55 -4.33; Ru 0.84 4.60 -4.32; Ru 3.50 -3.05 4.37; Ru -0.93 -4.59 -4.33; Ru -4.46 -1.52 -4.31; Ru -3.59 3.08 -4.32; Ru 5.92 -1.01 2.26; Ru 4.97 -3.57 2.23; Ru -1.22 0.02 6.47; Ru 1.44 0.53 6.45; Ru -4.77 4.11 2.16; Ru -0.33 -1.52 -6.47; Ru 1.44 0.52 -6.49; Ru -4.77 4.09 -2.24; Ru -1.22 1.03 -6.48; Ru -4.46 2.58 4.33; Ru 0.55 -2.02 6.47; Ru -5.34 0.04 4.33; Ru 5.26 -1.01 -4.33; Ru 3.50 4.10 -4.30; Ru 1.73 -5.10 -4.32; Ru -3.59 -4.08 -4.32; Ru -1.81 5.13 -4.33; Ru 3.51 4.11 4.37; Ru -5.35 1.03 -4.33; Ru -0.33 2.57 6.46; Ru 6.17 -3.59 -0.08; Ru 2.32 -2.03 -6.47; Ru 0.55 3.07 -6.46; Ru -6.22 3.56 -0.09; Ru -6.51 2.05 -2.19; Ru -2.99 -1.01 -6.47; Ru -2.11 -2.54 6.47; Ru 3.21 -1.52 6.46; Ru -2.99 2.06 6.45; Ru 2.33 3.09 6.45; Ru -3.88 -0.49 6.46; Ru -3.59 5.13 4.33; Ru 4.09 0.02 -6.47; Ru 0.55 -4.08 -6.47; Ru 3.20 2.57 -6.48; Ru -2.11 -3.56 -6.47; Ru -2.11 3.60 -6.47; Ru -3.88 1.54 -6.48; Ru 4.09 1.04 6.47; Ru -0.33 -4.58 6.47; Ru 6.16 -2.54 4.33; Ru 2.32 -4.07 6.45; Ru 5.88 -5.10 -2.19; Ru -2.11 4.61 6.46; Ru 0.55 5.14 6.46; Ru 6.15 -3.57 -4.31; Ru -6.24 3.59 -4.32; Ru 7.63 -3.05 2.17; Ru 5.25 -5.09 4.33; Ru 7.63 -3.06 -2.23; Ru -7.42 3.59 2.22; Ru 4.97 -2.55 -6.47; Ru 3.20 -4.59 -6.48; Ru 2.32 5.12 -6.48; Ru -0.04 0.02 -8.59; Ru -7.13 2.07 4.33; Ru -5.65 -0.51 -6.47; Ru -0.04 1.04 8.61; Ru -5.65 1.56 6.47; Ru -2.99 -5.10 6.46; Ru -0.93 -1.52 8.61; Ru 5.87 -1.00 6.47; Ru 1.73 -1.00 8.62; Ru -6.23 4.61 4.32; Ru 4.98 -3.56 6.45; Ru -2.70 0.52 -8.56; Ru -4.76 4.11 6.44; Ru -7.42 4.60 -2.20; Ru 2.61 -0.50 -8.60; Ru 1.74 2.05 -8.60; Ru 0.86 -2.56 -8.60; Ru -1.80 -2.01 -8.60; Ru -0.95 2.57 -8.60; Ru -4.76 4.10 -6.49; Ru -2.70 0.53 8.63; Ru 2.61 1.55 8.61; Ru -1.81 3.08 8.60; Ru 0.85 -3.56 8.60; Ru 0.85 3.60 8.61; Ru -6.53 2.06 -6.47; Ru -3.58 -2.03 8.62; Ru 4.39 -0.50 8.61; Ru -1.81 -4.08 8.60; Ru 3.50 -3.05 -8.56; Ru 4.39 1.56 -8.60; Ru 0.85 4.59 -8.60; Ru -0.95 -4.59 -8.60; Ru 3.50 -3.05 8.63; Ru -4.46 -1.53 -8.60; Ru -3.59 3.08 -8.60; Ru -4.46 2.57 8.61; Ru 5.87 -5.10 -6.46; Ru 3.50 4.10 -8.56; Ru 5.25 -1.01 -8.60; Ru -5.35 0.02 8.60; Ru 7.94 -4.57 4.33; Ru 1.74 -5.10 -8.60; Ru -3.59 -4.08 -8.60; Ru -5.34 1.02 -8.60; Ru 3.50 4.10 8.63; Ru -1.80 5.14 -8.60; Ru 7.63 -3.05 6.44; Ru -7.41 3.60 6.45; Ru 7.63 -3.06 -6.49; Ru -3.58 5.13 8.61; Ru -0.27 -1.51 -10.67; Ru 1.44 0.53 10.70; Ru -1.22 0.03 10.74; Ru -1.23 1.05 -10.70; Ru 1.44 0.52 -10.76; Ru -7.42 4.61 -6.48; Ru 6.16 -2.54 8.61; Ru 0.54 -2.01 10.74; Ru -0.32 2.57 10.74; Ru 0.53 3.01 -10.67; Ru 2.31 -2.05 -10.70; Ru -2.97 -1.01 -10.70; Ru 6.16 -3.55 -8.60; Ru -6.24 3.60 -8.60; Ru -2.12 -2.56 10.74; Ru 5.27 -5.09 8.60; Ru 3.20 -1.52 10.74; Ru -3.00 2.05 10.74; Ru -7.13 2.06 8.60; Ru 4.04 0.07 -10.67; Ru 2.33 3.08 10.74; Ru -3.87 -0.50 10.74; Ru -2.15 -3.51 -10.67; Ru 0.53 -4.14 -10.67; Ru 3.22 2.57 -10.70; Ru -2.15 3.64 -10.67; Ru -3.88 1.53 -10.70; Ru 4.08 1.02 10.74; Ru -6.23 4.61 8.61; Ru -0.32 -4.59 10.74; Ru 2.33 -4.08 10.74; Ru -2.12 4.60 10.74; Ru 0.54 5.14 10.74; Ru 4.97 -2.53 -10.70; Ru 3.22 -4.58 -10.70; Ru 2.31 5.11 -10.70; Ru -5.67 -0.56 -10.67; Ru -5.65 1.56 10.74; Ru -3.00 -5.10 10.74; Ru 5.88 -1.01 10.74; Ru 4.97 -3.55 10.74; Ru -4.76 4.10 10.69; Ru -4.76 4.10 -10.76; Ru 7.93 -4.58 8.61; Ru -6.46 2.07 -10.67; Ru -0.03 1.05 12.83; Ru -0.99 -1.51 12.80; Ru 1.71 -1.01 12.83; Ru -2.70 0.52 12.90; Ru 2.62 1.53 12.83; Ru 5.93 -5.08 -10.67; Ru -1.79 3.01 12.80; Ru 0.89 -3.51 12.80; Ru 0.89 3.64 12.80; Ru -3.57 -2.05 12.83; Ru 7.63 -3.05 10.70; Ru -7.42 3.60 10.74; Ru 7.63 -3.05 -10.76; Ru 4.41 -0.56 12.80; Ru -1.79 -4.14 12.80; Ru 3.50 -3.05 12.90; Ru -7.43 4.63 -10.70; Ru -4.48 2.57 12.83; Ru -5.30 0.07 12.80; Ru 3.50 4.10 12.90; Ru -3.57 5.11 12.83; Ru 6.17 -2.53 12.83; Ru 5.20 -5.08 12.80; Ru -7.19 2.07 12.80; Ru -6.23 4.63 12.83; Ru 7.91 -4.58 12.83"}, "run_times": ["relaxations with the learned potential PET-MAD, which propose the guest's sites, 3 runs (96 to 252 atoms): 147 to 397 s each on 16 vCPUs (AMD EPYC, Intel Xeon).", "r²SCAN relaxation, 4 runs (96 to 97 atoms): 79 to 690 s each on 8 vCPUs (AMD EPYC, Intel Xeon).", "r²SCAN single point, with a search for lower electronic states, in the DFT code, 2 runs (96 atoms): 659 to 3,491 s each on 8 vCPUs (AMD EPYC, Intel Xeon).", "PBEsol stresses of the perfect crystal, for its lattice, in the DFT code (2 atoms): 13 s on 16 vCPUs (AMD EPYC).", "PBEsol single point, with a search for lower electronic states, in the DFT code, 2 runs (96 atoms): 295 to 396 s each on 8 vCPUs (AMD EPYC, Intel Xeon).", "RPBE stresses of the perfect crystal, for its lattice, in the DFT code (2 atoms): 13 s on 16 vCPUs (AMD EPYC).", "RPBE single point, with a search for lower electronic states, in the DFT code, 2 runs (96 atoms): 255 to 1,150 s each on 8 vCPUs (AMD EPYC, Intel Xeon).", "r²SCAN relaxation, 8 runs (252 atoms): 352 to 1,365 s each on 16 vCPUs (AMD EPYC, AMD EPYC 9755, Intel Xeon, Intel Xeon 6975P-C, Intel Xeon Platinum 8259CL).", "r²SCAN single point, with a search for lower electronic states, in the DFT code (252 atoms): 1,792 s on 32 vCPUs (AMD EPYC).", "r²SCAN single point, with a search for lower electronic states, in the DFT code, 7 runs (252 atoms): 82 to 153 s each on one H100.", "PBEsol single point, with a search for lower electronic states, in the DFT code, 2 runs (252 atoms): 43 to 59 s each on one H100.", "PBEsol single point, with a search for lower electronic states, in the DFT code, 2 runs (252 atoms): 43 to 59 s each on one H200.", "RPBE single point, with a search for lower electronic states, in the DFT code, 2 runs (252 atoms): 44 to 61 s each on one H100.", "RPBE single point, with a search for lower electronic states, in the DFT code, 2 runs (252 atoms): 46 to 59 s each on one H200.", "r²SCAN relaxation (252 atoms): 26 s on one H200.", "r²SCAN relaxation, 2 runs (252 atoms): 27 s each on one H100.", "r²SCAN single point, with a search for lower electronic states, in the DFT code (252 atoms): 132 s on one H200."]}